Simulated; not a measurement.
{"series": "Adsorption of compounds of Hf on chlorinated rutile TiO₂(110), with 2.6 terminal Cl and 2.6 bridging Cl per nm²", "what_changes": "the ligands", "about": "These values are gathered from the members' own records, and the series may have further members that aren't given here. A pair of members is compared in the methods that have both. The methods disagree on it if two put it in opposite orders, each by more than any stated margin, and it's otherwise too close to tell if one is within that margin. Signs are counted likewise. A percentage is null where the mean size is within the margin. Agreement between methods doesn't show that they're right.", "quantities": [{"quantity": "adsorption energy, in eV", "methods_and_checks": ["Plane-wave PAW DFT, with one adsorbate in a periodic slab's cell. A learned potential proposed the poses, r²SCAN+rVV10 relaxed the best, and the other functionals took its lowest structure, which they relaxed again on metals and left as it was elsewhere, so another form may be lower in them. Each value is for the lowest structure found in which the adsorbate stays whole, counted from the clean slab and the free adsorbate, and is negative for binding. A member that reacted in every start, or in effect in its lowest structure, is missing. Reactions weren't searched for and no barrier was calculated, so a member with no remark on a lower product may be only metastable too. Members can also differ in their cell, as each one's coverage shows, and unlike surfaces in their slab's thickness and in how fully they're ended."], "members": [{"member": "HfCl4", "note": "0.9 per nm²; Cl bonded to the surface's Ti at 2.38 Å; its class is unchecked against measurements", "r²SCAN+rVV10": -1.06, "rev-vdW-DF2": -0.81, "RPBE-D3": -0.55, "HSE06-D3": -1.33, "ωB97M-V": -1.13}, {"member": "Hf(NMe2)4", "note": "0.9 per nm²; N bonded to the surface's Ti at 2.12 Å, with 1 Hf–N bond much stretched; the search also met a lower product of a reaction, at -2.20 eV in r²SCAN+rVV10; that product may have a partly filled band, so its energy may depend more than usual on the coverage; its class is unchecked against measurements; its own record has a doubt", "r²SCAN+rVV10": -1.48, "rev-vdW-DF2": -1.09, "RPBE-D3": -1.08, "HSE06-D3": -1.26}, {"member": "HfCp(NMe2)3", "note": "0.9 per nm²; no bond to the surface; its class is unchecked against measurements; its own record has a doubt", "r²SCAN+rVV10": -1.34, "rev-vdW-DF2": -1.19, "RPBE-D3": -1.28, "HSE06-D3": -1.31}], "agreement": {"margin": 0.05, "all methods": {"on_each_member's_sign": {"agree": 3, "disagree": 0}, "on_each_pair's_order": {"agree": 0, "disagree": 2, "too_close_to_tell": 1}}, "rev-vdW-DF2 against r²SCAN+rVV10": {"on_each_member's_sign": {"agree": 3, "disagree": 0}, "on_each_pair's_order": {"agree": 2, "disagree": 1}, "mean_difference": 0.263, "mean_absolute_difference_as_percent_of_the_mean_size": 20.4, "mean_absolute_difference_in_changes_between_members_as_percent_of_their_mean_size": 57.1}, "RPBE-D3 against r²SCAN+rVV10": {"on_each_member's_sign": {"agree": 3, "disagree": 0}, "on_each_pair's_order": {"agree": 2, "disagree": 1}, "mean_difference": 0.323, "mean_absolute_difference_as_percent_of_the_mean_size": 25.0, "mean_absolute_difference_in_changes_between_members_as_percent_of_their_mean_size": 107.1}, "HSE06-D3 against r²SCAN+rVV10": {"on_each_member's_sign": {"agree": 3, "disagree": 0}, "on_each_pair's_order": {"agree": 0, "disagree": 1, "too_close_to_tell": 2}, "mean_difference": -0.00667, "mean_absolute_difference_as_percent_of_the_mean_size": 13.4, "mean_absolute_difference_in_changes_between_members_as_percent_of_their_mean_size": 116.7}}}]}